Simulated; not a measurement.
{"series": "Wet etching by H₃O⁺ (hydrolysis), with 6 further water molecules: Si–OSiH₃, with F or OSiH₃ on the centre", "what_changes": "the number of OSiH₃ groups on the centre", "about": "These values are gathered from the members' own records, and the series may have further members that aren't given here. A pair of members is compared in the methods that have both. The methods disagree on it if two put it in opposite orders, each by more than any stated margin, and it's otherwise too close to tell if one is within that margin. Signs are counted likewise. A percentage is null where the mean size is within the margin. Agreement between methods doesn't show that they're right.", "quantities": [{"quantity": "the free-energy barrier at 25 °C, in kJ/mol, as the largest rise from the separate reactants, their complex or an intermediate", "methods_and_checks": ["Each cluster is a free molecule, whose name gives the bond that breaks after a dash, or as atoms 1 and 2 of its SMILES, and one step's rate isn't a film's etch rate. The functionals' values are def2-TZVPD single points by PySCF 2.15.1, in SMD water unless another continuum is named, on B3LYP-D4's structures, which a learned potential proposed, and with B3LYP-D4's vibrations. Any CCSD(T) is Psi4 1.11's DLPNO, with MP2's correction to the basis limit and ωB97M-V's solvation. The separate reactants are the cluster alone, and the etchant with its waters, each at 1 mol/L but for water, which is pure. Every method's barrier is along the path whose top is the lowest found by ωB97M-V, though it may start from a minimum beside that path, and every method's highest free energy is on that same path, which needn't be the lowest by the other methods. These calculations missed their check against measurements. ωB97M-V's barriers are 13 kJ/mol (17%) off on average for molecules in water, and order 49 of 53 clearly different pairs rightly, but its differences are about as far off as the measured ones are large. Against films' etch rates it's 27 kJ/mol (30%) off for Si, Ge and their compounds, and 44 (54%) too low for metals' oxides. It orders only 24 of 35 clear pairs of films rightly, and wrongly makes nitride faster than silica in dilute HF, and Ge slower than Si in H₂O₂.", "H₃O⁺ has to stay beside the bond, and one of its own few waters attacks, so its barrier is probably higher than in a bath. ", "Water's own path also runs in such a bath, so a barrier above water's doesn't mean that this etchant slows the step."], "members": [{"member": "SiF₃–OSiH₃", "note": "Associative. Its record lists a doubt.", "PBE0-D3(BJ)": 43.0, "r²SCAN-D4": 38.8, "LC-ωPBE-D3(BJ)": 50.4, "ωB97M-V in C-PCM": 59.4}, {"member": "Si(OSiH₃)F₂–OSiH₃", "note": "Associative.", "PBE0-D3(BJ)": 64.8, "r²SCAN-D4": 58.1, "LC-ωPBE-D3(BJ)": 68.4, "ωB97M-V in C-PCM": 76.4}]}, {"quantity": "the path's highest free energy above the separate reactants at 25 °C, in kJ/mol", "methods_and_checks": ["Each cluster is a free molecule, whose name gives the bond that breaks after a dash, or as atoms 1 and 2 of its SMILES, and one step's rate isn't a film's etch rate. The functionals' values are def2-TZVPD single points by PySCF 2.15.1, in SMD water unless another continuum is named, on B3LYP-D4's structures, which a learned potential proposed, and with B3LYP-D4's vibrations. Any CCSD(T) is Psi4 1.11's DLPNO, with MP2's correction to the basis limit and ωB97M-V's solvation. The separate reactants are the cluster alone, and the etchant with its waters, each at 1 mol/L but for water, which is pure. Every method's barrier is along the path whose top is the lowest found by ωB97M-V, though it may start from a minimum beside that path, and every method's highest free energy is on that same path, which needn't be the lowest by the other methods. These calculations missed their check against measurements. ωB97M-V's barriers are 13 kJ/mol (17%) off on average for molecules in water, and order 49 of 53 clearly different pairs rightly, but its differences are about as far off as the measured ones are large. Against films' etch rates it's 27 kJ/mol (30%) off for Si, Ge and their compounds, and 44 (54%) too low for metals' oxides. It orders only 24 of 35 clear pairs of films rightly, and wrongly makes nitride faster than silica in dilute HF, and Ge slower than Si in H₂O₂.", "H₃O⁺ has to stay beside the bond, and one of its own few waters attacks, so its barrier is probably higher than in a bath. ", "Water's own path also runs in such a bath, so a barrier above water's doesn't mean that this etchant slows the step."], "members": [{"member": "SiF₃–OSiH₃", "PBE0-D3(BJ)": 43.0, "r²SCAN-D4": 38.8, "LC-ωPBE-D3(BJ)": 50.4, "ωB97M-V in C-PCM": 59.4}, {"member": "Si(OSiH₃)F₂–OSiH₃", "PBE0-D3(BJ)": 64.8, "r²SCAN-D4": 58.1, "LC-ωPBE-D3(BJ)": 68.4, "ωB97M-V in C-PCM": 76.4}]}]}